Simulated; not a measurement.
{"material": "I4/mmm Bi₂O₂Te(103) on F-43m TiNiSn(110)", "family": "junctions of semiconductors and insulators", "design": {"substrate": "TiNiSn", "film": "Bi2O2Te", "fit": 1}, "method": "One abrupt interface between two stoichiometric slabs in vacuum, at 0 K, with the film strained to the substrate. Indices are on the axes of each space group's standard setting. Each crystal was relaxed beforehand in r²SCAN+rVV10 in VASP. The learned potential PET-MAD ranked its faces and endings, and with D3 chose the arrangement, and but for magnetic metals and some other magnets set the film's thinning and inner displacements and each slab's far face, which DFT holds as they are. r²SCAN+rVV10 in our DFT code (PAW, 480 eV, dipole correction) relaxed up to 6 Å on each side of the interface, and the same atoms of each slab alone, for up to three pairs of endings. The values are those of the pair with the highest work of separation less the cost of its two cuts, which is the potential's less what the bare slabs gain in DFT. Band edges are those of the unstrained bulk crystals in HSE06, plus any spin–orbit shift, lined up by the atoms' potentials in each slab's middle, and followed to the interface along any field there. The spin–orbit shifts of Bi₂O₂Te are HSE06's own, on that build. They're how far the whole zone's edges move, against the mean potential, when the coupling is turned on. The spin–orbit shifts of TiNiSn are from r²SCAN in VASP.", "check_against_measurements": {"summary": "The valence offsets were compared with published measurements on 103 pairs, whatever face was measured, and the conduction offsets on 40, many of them derived from measured gaps. They were 0.91 and 0.93 eV off (root mean square). Half of the valence offsets were within 0.38 eV, but 19 missed by over 1 eV, and the worst by 3.9 eV. Sorted afterwards, those with a face that is said to be made neutral by a partly filled plane, or with a warning of a field, did no better than predicting no change, and those with a gap of over 6 eV were about 1.2 eV off. The work and the dipole are unchecked. About a fifth of the library was added after this comparison: most of its magnets, ordered alloys and semimetals, every crystal of over 24 atoms, and those with Pr, Nd or a noble gas.", "properties": {"valence offset": {"bar": "missed, with a mean error in a change of 0.92 eV, against a bar of 0.35 and 1.76 for predicting no change", "least_change_taken_as_resolved": "0.95 eV"}, "conduction offset": {"bar": "missed, with a mean error in a change of 0.70 eV, against a bar of 0.35 and 1.42 for predicting no change", "least_change_taken_as_resolved": "0.95 eV"}}}, "known_limit": "Our DFT code often warns that a k-mesh, which is shifted off Γ, lacks the crystal's symmetry. For 107 bulk crystals with that warning, the HSE06 gaps were within 0.1 eV of VASP's. Its effect on the slabs is untested.", "warnings": ["Nothing tests how far the two crystals would react in time, or whether this interface could be grown. Other faces, endings or oxygen contents can give very different values."], "caution": "Some of these results are doubtful; see the notes after them.", "substrate": {"formula": "TiNiSn", "space_group": "F-43m", "lattice_lengths_A": [5.893, 5.893, 5.893], "face": "(110)", "cells_in_the_ending": 1, "outer_planes_before_relaxing": "TiNiSn, TiNiSn at 2.1 Å", "on_the_relaxed_bare_face": "each element's outermost atom lies at a depth of 0.0 Å for Sn, 0.3 Å for Ti and 0.3 Å for Ni", "hse06_gap_eV": 0.6, "r2scan_rvv10_gap_without_spin_orbit_coupling_eV": 0.54, "spin_orbit_coupling_included": true, "bare_ionisation_energy_eV": 4.87, "bare_electron_affinity_eV": 4.27}, "film": {"formula": "Bi2O2Te", "space_group": "I4/mmm", "lattice_lengths_A": [3.98, 3.98, 12.696], "face": "(103)", "cells_in_the_ending": 1, "outer_planes_before_relaxing": "O, Bi₂Te at 0.7 Å, O at 1.4 Å, O at 2.9 Å", "on_the_relaxed_bare_face": "each element's outermost atom lies at a depth of 0.0 Å for O, 0.5 Å for Bi and 0.6 Å for Te", "note": "The lattice lengths are the unstrained crystal's, and the bare levels the strained film's.", "hse06_gap_eV": 0.1, "r2scan_rvv10_gap_without_spin_orbit_coupling_eV": 0.18, "spin_orbit_coupling_included": true, "bare_ionisation_energy_eV": 4.68, "bare_electron_affinity_eV": 4.58}, "fit": "2 cells of Bi₂O₂Te(103) on 3 of TiNiSn(110), with [010] along [1-10], in 73.7 Å² and 179 atoms; the film is strained by +4.7% and +1.4% in the plane and −2.8% along its normal", "values": {"valence_offset_eV": 0.01, "conduction_offset_eV": -0.49, "work_of_separation_J_per_m2": 1.94, "shortest_distance_across_A": 1.82, "interface_dipole_eV": -0.19, "alignment": "between types I and II, as the two valence edges are nearly level"}, "standard_errors": {}, "definitions": {"valence_offset_eV": "The film's valence edge less the substrate's.", "conduction_offset_eV": "The film's conduction edge less the substrate's.", "work_of_separation_J_per_m2": "The energy to part the interface into two relaxed slabs, with the film still strained.", "shortest_distance_across_A": "The shortest distance between an atom of the substrate and one of the film.", "interface_dipole_eV": "How far joining raises the film's levels against the substrate's, from where a common vacuum level puts them."}, "search": ["the learned potential PET-MAD, with D3's dispersion, relaxed 32 placings, and has a work of separation of 2.05 J/m² for this one", "TiNiSn ends, before relaxing and in one cell of its face, in TiNiSn, TiNiSn at 2.1 Å", "Bi₂O₂Te ends, before relaxing and in one cell of its face, in O, Bi₂Te at 0.7 Å, O at 1.4 Å, O at 2.9 Å"], "other_endings": [], "bonding": "shortest distance across 1.82 Å (O–Ti, the film's atom first); contacts within 1.17 times their covalent radii and 0.7 Å of both atoms' shortest: O–Ti 2.7 per nm² at 1.82–1.84 Å, O–Ni 1.4 per nm² at 2.00 Å, O–Sn 1.4 per nm² at 2.16 Å, Te–Ni 2.7 per nm² at 2.55–2.65 Å, Te–Ti 2.7 per nm² at 2.76–2.81 Å, Bi–Ni 1.4 per nm² at 2.91 Å, Bi–Sn 2.7 per nm² at 3.14–3.16 Å", "structure": {"cell_A": [[4.167, 0.0, 0.0], [0.0, 17.679, 0.0], [0.0, 0.0, 57.6]], "symbols": "Ti Ni Sn Ti Ni Sn Ti Ni Sn Ti Ni Sn Ti Ni Sn Ti Ni Sn Ti Ni Sn Ti Ni Sn Ti Ni Sn Ti Ni Sn Ti Ni Sn Ti Ni Sn Ti Ni Sn Ti Ni Sn Ti Ni Sn Ti Ni Sn Ti Ni Sn Ti Ni Sn Ti Ni Sn Ti Ni Sn Ti Ni Sn Ti Ni Sn Ti Ni Sn Ti Ni Sn Ti Ni Sn Ti Ni Sn Ti Ni Sn Ti Ni Sn Ti Ni Sn Ti Ni Sn Ti Ni Sn Ti Ni Sn Ti Ni Sn O Bi Te Bi O O Bi Te Bi O O Bi Te Bi O O Bi Te Bi O O Bi Te Bi O O Bi Te Bi O O Bi Te Bi O O Bi Te Bi O O Bi Te Bi O O Bi Te Bi O O Bi Te Bi O O Bi Te Bi O O Bi Te Bi O O Bi Te Bi O O Bi Te Bi O O Bi Te Bi O", "substrate_atoms": 99, "positions_from_the_learned_potential_A": [[0.0, 17.58, 7.0], [2.08, 4.35, 6.99], [0.0, 2.87, 6.72], [2.09, 2.94, 8.91], [0.0, 1.46, 8.94], [2.08, 0.01, 8.98], [0.0, 0.0, 11.04], [2.08, 4.42, 11.03], [4.17, 2.95, 11.02], [2.08, 2.95, 13.1], [0.0, 1.47, 13.1], [2.08, 0.0, 13.1], [0.0, 0.0, 15.18], [2.08, 4.42, 15.18], [0.0, 2.95, 15.18], [2.08, 2.95, 17.27], [0.0, 1.47, 17.27], [2.08, 0.0, 17.27], [0.0, 0.0, 19.35], [2.08, 4.42, 19.35], [0.0, 2.95, 19.35], [2.08, 2.95, 21.43], [0.0, 1.47, 21.43], [2.08, 0.0, 21.43], [0.01, 0.01, 23.52], [2.09, 4.39, 23.49], [0.01, 2.94, 23.52], [2.11, 2.98, 25.61], [0.01, 1.49, 25.63], [2.1, 0.0, 25.62], [0.04, 0.13, 27.72], [2.17, 4.51, 27.72], [0.09, 2.96, 27.75], [0.0, 5.79, 7.0], [2.08, 10.25, 6.99], [0.0, 8.76, 6.72], [2.09, 8.84, 8.91], [0.0, 7.36, 8.94], [2.08, 5.9, 8.98], [0.0, 5.9, 11.04], [2.08, 10.31, 11.03], [4.17, 8.84, 11.02], [2.08, 8.84, 13.1], [0.0, 7.37, 13.1], [2.08, 5.89, 13.1], [0.0, 5.89, 15.18], [2.08, 10.31, 15.18], [0.0, 8.84, 15.18], [2.08, 8.84, 17.27], [0.0, 7.37, 17.27], [2.08, 5.89, 17.27], [0.0, 5.89, 19.35], [2.08, 10.31, 19.35], [0.0, 8.84, 19.35], [2.08, 8.84, 21.43], [0.0, 7.37, 21.43], [2.08, 5.89, 21.43], [0.0, 5.89, 23.47], [2.07, 10.33, 23.51], [4.15, 8.87, 23.48], [2.05, 8.83, 25.56], [4.16, 7.36, 25.5], [2.08, 5.89, 25.51], [0.05, 5.88, 27.51], [2.01, 10.3, 27.66], [4.09, 8.77, 27.62], [0.0, 11.68, 7.0], [2.08, 16.14, 6.99], [0.0, 14.66, 6.72], [2.09, 14.73, 8.91], [0.0, 13.25, 8.94], [2.08, 11.8, 8.98], [0.0, 11.79, 11.04], [2.08, 16.2, 11.03], [4.17, 14.73, 11.02], [2.08, 14.73, 13.1], [0.0, 13.26, 13.1], [2.08, 11.79, 13.1], [0.0, 11.79, 15.18], [2.08, 16.21, 15.18], [0.0, 14.73, 15.18], [2.08, 14.73, 17.27], [0.0, 13.26, 17.27], [2.08, 11.79, 17.27], [0.0, 11.79, 19.35], [2.08, 16.21, 19.35], [0.0, 14.73, 19.35], [2.08, 14.73, 21.43], [0.0, 13.26, 21.43], [2.08, 11.79, 21.43], [4.16, 11.8, 23.51], [2.09, 16.22, 23.54], [0.0, 14.75, 23.5], [2.1, 14.74, 25.58], [4.15, 13.27, 25.59], [2.06, 11.79, 25.61], [4.12, 11.77, 27.68], [2.13, 16.26, 27.79], [0.05, 14.85, 27.58], [2.52, 7.79, 50.88], [2.47, 5.66, 50.37], [0.5, 2.89, 50.28], [0.16, 8.64, 50.15], [0.44, 6.46, 49.65], [2.55, 5.26, 48.2], [2.38, 2.94, 47.83], [2.8, 8.93, 47.55], [0.39, 5.98, 47.27], [0.52, 3.84, 46.8], [2.58, 2.44, 45.38], [0.5, 9.07, 44.86], [2.58, 6.14, 44.7], [0.5, 3.27, 44.54], [2.58, 9.88, 44.03], [0.5, 8.52, 42.56], [0.5, 6.31, 42.04], [2.58, 3.38, 41.88], [2.59, 9.34, 41.72], [2.58, 7.11, 41.21], [0.5, 5.75, 39.74], [0.5, 3.54, 39.22], [0.5, 9.45, 39.07], [2.59, 6.57, 38.9], [2.58, 4.35, 38.39], [0.5, 2.99, 36.92], [2.59, 9.62, 36.4], [0.5, 6.69, 36.25], [2.59, 3.81, 36.08], [2.58, 1.58, 35.57], [2.65, 9.17, 34.11], [3.03, 6.64, 33.46], [0.54, 4.04, 33.24], [0.57, 9.87, 33.41], [0.59, 7.77, 32.75], [3.08, 6.29, 31.01], [2.84, 4.09, 30.31], [2.12, 0.54, 29.55], [0.73, 7.43, 30.36], [1.2, 5.8, 28.91], [0.43, 16.63, 50.88], [0.39, 14.5, 50.37], [2.59, 11.73, 50.28], [2.25, 17.48, 50.15], [2.52, 15.3, 49.65], [0.46, 14.1, 48.2], [0.3, 11.78, 47.83], [0.71, 0.09, 47.55], [2.47, 14.82, 47.27], [2.6, 12.67, 46.8], [0.5, 11.28, 45.38], [2.59, 0.23, 44.86], [0.5, 14.98, 44.7], [2.59, 12.11, 44.54], [0.5, 1.04, 44.03], [2.58, 17.36, 42.56], [2.59, 15.15, 42.04], [0.5, 12.22, 41.88], [0.5, 0.5, 41.72], [0.5, 15.95, 41.21], [2.58, 14.59, 39.74], [2.59, 12.38, 39.22], [2.58, 0.61, 39.07], [0.5, 15.41, 38.9], [0.5, 13.18, 38.39], [2.58, 11.83, 36.92], [0.5, 0.78, 36.4], [2.58, 15.53, 36.25], [0.5, 12.65, 36.08], [0.5, 10.42, 35.57], [0.45, 0.44, 34.03], [0.38, 15.85, 33.51], [2.61, 12.88, 33.5], [2.54, 1.13, 33.34], [2.5, 16.69, 32.95], [0.33, 15.59, 31.33], [0.86, 12.59, 31.1], [2.54, 10.43, 30.08], [2.36, 15.34, 30.41], [0.02, 13.12, 28.88]], "relaxed_positions_A": [[0.0, 17.58, 7.0], [2.08, 4.35, 6.99], [0.0, 2.87, 6.72], [2.09, 2.94, 8.91], [0.0, 1.46, 8.94], [2.08, 0.01, 8.98], [0.0, 0.0, 11.04], [2.08, 4.42, 11.03], [4.17, 2.95, 11.02], [2.08, 2.95, 13.1], [0.0, 1.47, 13.1], [2.08, 0.0, 13.1], [0.0, 0.0, 15.18], [2.08, 4.42, 15.18], [0.0, 2.95, 15.18], [2.08, 2.95, 17.27], [0.0, 1.47, 17.27], [2.08, 0.0, 17.27], [0.0, 0.0, 19.35], [2.08, 4.42, 19.35], [0.0, 2.95, 19.35], [2.08, 2.95, 21.43], [0.0, 1.47, 21.43], [2.08, 0.0, 21.43], [0.0, 0.01, 23.53], [2.09, 4.4, 23.49], [0.01, 2.94, 23.53], [2.1, 2.99, 25.63], [0.0, 1.5, 25.63], [2.09, 0.01, 25.62], [0.01, 0.13, 27.74], [2.19, 4.53, 27.73], [0.09, 2.95, 27.75], [0.0, 5.79, 7.0], [2.08, 10.25, 6.99], [0.0, 8.76, 6.72], [2.09, 8.84, 8.91], [0.0, 7.36, 8.94], [2.08, 5.9, 8.98], [0.0, 5.9, 11.04], [2.08, 10.31, 11.03], [4.17, 8.84, 11.02], [2.08, 8.84, 13.1], [0.0, 7.37, 13.1], [2.08, 5.89, 13.1], [0.0, 5.89, 15.18], [2.08, 10.31, 15.18], [0.0, 8.84, 15.18], [2.08, 8.84, 17.27], [0.0, 7.37, 17.27], [2.08, 5.89, 17.27], [0.0, 5.89, 19.35], [2.08, 10.31, 19.35], [0.0, 8.84, 19.35], [2.08, 8.84, 21.43], [0.0, 7.37, 21.43], [2.08, 5.89, 21.43], [0.0, 5.88, 23.47], [2.08, 10.34, 23.52], [4.16, 8.86, 23.49], [2.06, 8.83, 25.58], [4.17, 7.35, 25.51], [2.1, 5.9, 25.51], [0.08, 5.88, 27.51], [2.02, 10.27, 27.64], [4.1, 8.76, 27.63], [0.0, 11.68, 7.0], [2.08, 16.14, 6.99], [0.0, 14.66, 6.72], [2.09, 14.73, 8.91], [0.0, 13.25, 8.94], [2.08, 11.8, 8.98], [0.0, 11.79, 11.04], [2.08, 16.2, 11.03], [4.17, 14.73, 11.02], [2.08, 14.73, 13.1], [0.0, 13.26, 13.1], [2.08, 11.79, 13.1], [0.0, 11.79, 15.18], [2.08, 16.21, 15.18], [0.0, 14.73, 15.18], [2.08, 14.73, 17.27], [0.0, 13.26, 17.27], [2.08, 11.79, 17.27], [0.0, 11.79, 19.35], [2.08, 16.21, 19.35], [0.0, 14.73, 19.35], [2.08, 14.73, 21.43], [0.0, 13.26, 21.43], [2.08, 11.79, 21.43], [4.16, 11.79, 23.53], [2.09, 16.22, 23.54], [0.0, 14.74, 23.52], [2.09, 14.74, 25.62], [4.16, 13.28, 25.62], [2.07, 11.79, 25.63], [4.13, 11.73, 27.71], [2.11, 16.25, 27.75], [0.04, 14.83, 27.64], [2.5, 7.71, 50.98], [2.46, 5.58, 50.47], [0.49, 2.82, 50.37], [0.15, 8.56, 50.24], [0.42, 6.38, 49.75], [2.53, 5.18, 48.3], [2.37, 2.87, 47.93], [2.78, 8.86, 47.64], [0.37, 5.91, 47.37], [0.5, 3.76, 46.9], [2.57, 2.37, 45.47], [0.49, 9.0, 44.95], [2.57, 6.07, 44.8], [0.49, 3.19, 44.63], [2.57, 9.8, 44.12], [0.49, 8.44, 42.65], [0.49, 6.23, 42.14], [2.57, 3.3, 41.98], [2.57, 9.26, 41.81], [2.57, 7.03, 41.3], [0.49, 5.67, 39.84], [0.49, 3.47, 39.32], [0.48, 9.37, 39.16], [2.57, 6.5, 38.99], [2.57, 4.27, 38.49], [0.49, 2.91, 37.02], [2.57, 9.54, 36.5], [0.48, 6.61, 36.34], [2.57, 3.73, 36.18], [2.57, 1.5, 35.67], [2.63, 9.11, 34.21], [3.05, 6.61, 33.5], [0.47, 3.91, 33.4], [0.58, 9.85, 33.49], [0.57, 7.75, 32.82], [3.15, 6.23, 31.08], [2.9, 4.11, 30.36], [2.07, 0.53, 29.54], [0.75, 7.43, 30.34], [1.19, 5.75, 28.97], [0.42, 16.55, 50.98], [0.38, 14.42, 50.47], [2.57, 11.66, 50.37], [2.23, 17.4, 50.24], [2.51, 15.22, 49.75], [0.45, 14.02, 48.3], [0.28, 11.71, 47.93], [0.7, 0.02, 47.64], [2.45, 14.75, 47.37], [2.58, 12.6, 46.9], [0.49, 11.21, 45.47], [2.57, 0.16, 44.95], [0.48, 14.91, 44.8], [2.57, 12.03, 44.63], [0.49, 0.96, 44.12], [2.57, 17.28, 42.65], [2.57, 15.07, 42.14], [0.48, 12.14, 41.98], [0.49, 0.42, 41.81], [0.49, 15.87, 41.3], [2.57, 14.51, 39.84], [2.57, 12.31, 39.32], [2.57, 0.54, 39.16], [0.49, 15.34, 38.99], [0.49, 13.11, 38.49], [2.57, 11.75, 37.02], [0.49, 0.7, 36.5], [2.57, 15.45, 36.34], [0.49, 12.57, 36.18], [0.49, 10.34, 35.67], [0.45, 0.34, 34.14], [0.42, 15.72, 33.63], [2.56, 12.76, 33.64], [2.55, 1.03, 33.45], [2.52, 16.59, 33.06], [0.38, 15.41, 31.47], [0.97, 12.63, 31.1], [2.56, 10.41, 30.12], [2.44, 15.35, 30.5], [0.02, 13.09, 28.91]], "largest_force_eV_per_A": 0.03}, "notes_on_the_results": {"warnings": ["Spin–orbit coupling may close or invert Bi₂O₂Te's gap, so its edges may be out by a few tenths of an eV.", "The joined cell has next to no gap in r²SCAN, so the offsets depend on how the states there are filled.", "The joined cell has rearranged, moving an atom of Te in Bi₂O₂Te by 2.0 Å, and another search could end elsewhere.", "The crystals have begun to react or mix, and the values include that. These atoms have lost at least half of their shortest bonds to their own crystal, and are bonded to the other: 1 Te of Bi₂O₂Te (from Bi to Ni) and 1 O of Bi₂O₂Te (from Bi to Ti).", "The comparison with measurements had no search of the whole zone, and took every spin–orbit shift from r²SCAN, so it doesn't test how the edges of Bi₂O₂Te are found here."]}, "run_times": ["structure search with the learned potential PET-MAD and D3 (179 atoms): 401 s on 16 vCPUs (AMD EPYC).", "r²SCAN+rVV10 potentials and edges of a bulk crystal in our DFT code, 2 runs (3 to 5 atoms): 5 to 7 s each on 16 vCPUs (AMD EPYC, Intel Xeon).", "HSE06 band edges of a bulk crystal in our DFT code, 2 runs (3 to 5 atoms): 6 to 9 s each on 16 vCPUs (AMD EPYC, Intel Xeon).", "r²SCAN+rVV10 relaxation of a slab in our DFT code, 4 runs (80 to 179 atoms): 165 to 3,743 s each on 16 vCPUs (Intel Xeon).", "r²SCAN+rVV10 single point of a slab in our DFT code (179 atoms): 631 s on 60 vCPUs (Intel Xeon).", "r²SCAN+rVV10 single point of a slab in our DFT code, 2 runs (80 to 99 atoms): 173 to 220 s each on 16 vCPUs (Intel Xeon).", "HSE06 band edges of TiNiSn, at listed points and over the zone, in our DFT code (3 atoms): 10 s on 16 vCPUs (AMD EPYC).", "HSE06 band edges of Bi₂O₂Te, at listed points and over the zone, in our DFT code (5 atoms): 12 s on 16 vCPUs (AMD EPYC).", "HSE06 band edges of Bi₂O₂Te over the zone, without and with spin–orbit coupling, each started from r²SCAN, in our DFT code (5 atoms): 234 s on 16 vCPUs (Intel Xeon)."]}